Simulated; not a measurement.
{"formula": "Fr2In2(Te4O10)(TeO3)2", "space_group": "P-1", "property": "orbital make-up of the electronic states", "method": {"name": "r²SCAN, with Löwdin's projections of the states", "program": "our DFT code", "known_error": "In our tests on 61 crystals, our DFT code and VASP agreed within 0.05 eV on a centre and 1 point on a share nine times in ten, but another choice of orbitals often changes a share by 10 to 60% of itself, and typically moves a centre by 0.1 eV, or by 0.3 for an early metal's d and 0.7 for a metal's p."}, "notes": ["Our DFT code projects the states on free atoms' orbitals, made orthogonal by Löwdin's method, and our own script averages over energy, so counts and shares are approximate.", "A shell's centre is the mean energy of the middle 80% of its filled states, over all its element's atoms, and its marks are the means around their 10% and 90% points. Its count includes its share of the bonds, so a formally empty shell has one too.", "What a shell has below the lowest energy that is counted, as in the 2s bands of N, O and F, is left out, so its count can be short.", "Energies are from the valence-band top, and states are counted down to −12 eV, or −17 for In 5s and Te 5s. A shell may have gaps between its marks, so its centre is a mean and needn't be a level. Weight in a distant band can pull a mark far out, and the centre too.", "The shares of the highest filled and the lowest empty state are means over any states that are degenerate with them. Those within 0.3 eV can differ, since a flatter band nearby can outweigh that state.", "The rest of the states lies in shells that aren't named, such as most elements' outer s, or in no orbital, as between the atoms. Most metals' empty p shells aren't projected on, so their neighbours' counts and shares take in part of that weight.", "These states are calculated without spin–orbit coupling, which would split In 5p and Te 5p.", "The remaining notes are on the crystal's structure and ground state.", "Nearly all the compounds of Fr from which the hull is built are copies of like elements' compounds, so a missing competing phase is likelier than usual.", "The gap in r²SCAN is typically 20 to 30% too narrow, by our tests."], "structure": {"cell": {"a": 5.849, "b": 7.929, "c": 11.416, "alpha": 79.26, "beta": 89.43, "gamma": 69.79}, "sites": [["Fr", "2i", 0.184, 0.6086, 0.3413], ["In", "1a", 0, 0, 0], ["In", "1f", 0.5, 0, 0.5], ["Te", "2i", 0.0755, 0.8287, 0.6537], ["Te", "2i", 0.2169, 0.5159, 0.9212], ["Te", "2i", 0.4868, 0.0215, 0.1663], ["O", "2i", 0.1121, 0.4693, 0.1006], ["O", "2i", 0.1698, 0.7606, 0.921], ["O", "2i", 0.1618, 0.2152, 0.4309], ["O", "2i", 0.222, 0.5808, 0.7357], ["O", "2i", 0.237, 0.1257, 0.8997], ["O", "2i", 0.2792, 0.894, 0.1448], ["O", "2i", 0.3015, 0.812, 0.5364], ["O", "2i", 0.4154, 0.0794, 0.6726]], "relaxed_in": "r²SCAN", "starting_structure": "a guess, made by putting other elements into another crystal's structure, with its cell estimated from like compounds, by learned potentials and a fit to DFT's volumes"}, "values": {"filled_shells": {"In 5s": {"electrons_per_atom": 0.5, "centre_eV": -5.24, "lower_mark_eV": -7.6, "upper_mark_eV": -2.7}, "In 5p": {"electrons_per_atom": 0.8, "centre_eV": -3.71, "lower_mark_eV": -6.1, "upper_mark_eV": -1.6}, "Te 5s": {"electrons_per_atom": 1.3, "centre_eV": -7.99, "lower_mark_eV": -10.5, "upper_mark_eV": -0.8}, "Te 5p": {"electrons_per_atom": 2.0, "centre_eV": -3.93, "lower_mark_eV": -5.9, "upper_mark_eV": -1.0}, "O 2p": {"electrons_per_atom": 5.0, "centre_eV": -2.26, "lower_mark_eV": -5.5, "upper_mark_eV": -0.6}}, "shares_within_0.3_eV_of_the_valence_band_top_percent": {"O 2p": 74, "Te 5p": 11, "Te 5s": 10, "the rest": 4}, "shares_within_0.3_eV_of_the_conduction_band_bottom_percent": {"Te 5p": 55, "O 2p": 24, "Te 5s": 3, "In 5s": 1, "In 5p": 1, "the rest": 16}, "shares_of_the_highest_filled_state_percent": {"O 2p": 73, "Te 5s": 12, "Te 5p": 11, "the rest": 4}, "shares_of_the_lowest_empty_state_percent": {"Te 5p": 53, "O 2p": 26, "Te 5s": 4, "In 5s": 2, "the rest": 15}}, "ground_state": {"method": "r²SCAN", "program": "our DFT code", "energy_above_hull_meV_per_atom": 0, "magnetic_order": "none"}, "run_times": {"this_property": ["Our DFT code, r²SCAN single point with density of states (26 atoms, 60 k-points, 400-point k-mesh for the density of states): 3.8 min on 16 vCPUs (Intel Xeon)."]}}